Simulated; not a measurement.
{"formula": "YPd3Ga4", "space_group": "P4/mmm", "property": "plasma frequency and Fermi velocity", "method": {"name": "r²SCAN", "program": "The DFT code and BoltzTraP2 26.3.1", "known_error": "In our tests on 28 metals, its plasma frequencies missed the measured ones by 13% in the median and were mostly too high, most of all in the magnets Fe and FeSn, at 1.7 and 2.6 times the measured."}, "notes": ["BoltzTraP2 interpolated the bands from 864 irreducible k-points. The sums over the Fermi surface are at 300 K, without spin–orbit coupling. The plasma frequency is Drude's, unscreened. All electrons are taken to have one mean free path λ, which isn't calculated. Correlations that make electrons heavier are left out."], "structure": {"cell": {"a": 4.137, "c": 8.469}, "sites": [["Y", "1a", 0, 0, 0], ["Pd", "1b", 0, 0, 0.5], ["Pd", "2h", 0.5, 0.5, 0.1551], ["Ga", "4i", 0, 0.5, 0.3232]], "relaxed_in": "r²SCAN", "starting_structure": "a guess, made by putting other elements into a known structure and scaling its cell"}, "values": {"plasma_frequency_eV": 6.34, "rms_fermi_velocity_1e5_m_per_s": 7.84, "resistivity_times_mean_free_path_1e-16_ohm_m2": 9.98, "lowest_plasma_frequency_eV": 5.01, "highest_plasma_frequency_eV": 6.91, "resistivity_times_mean_free_path_along_best_axis_1e-16_ohm_m2": 8.48, "resistivity_times_mean_free_path_along_worst_axis_1e-16_ohm_m2": 15.4}, "ground_state": {"method": "r²SCAN", "program": "dft", "energy_above_hull_meV_per_atom": 125, "magnetic_order": "none"}, "notes_on_the_results": {"notes": ["The plasma frequency is 6.91 eV in the ab plane and 5.01 along c, with a root mean square of 6.34. On their own k-mesh, these sums have 0.45 states per eV and atom at the Fermi level.", "The resistivity times λ is 8.48 × 10⁻¹⁶ Ω m² in the ab plane and 15.4 along c, with a harmonic mean of 9.98."]}, "run_times": {"this_property": ["r²SCAN single point with band energies, 2 runs (8 atoms, 294 k-points): 15 s (bands at 60 k-points) and 17 s (bands at 147 k-points) on 4 vCPUs (AMD EPYC).", "r²SCAN single point with band energies, 5 runs (8 atoms, 294 k-points): from 8 s (bands at 320 k-points) to 15 s (bands at 864 k-points) on 16 vCPUs (AMD EPYC), summing to 51 s.", "BoltzTraP2, band interpolation and Boltzmann transport, 4 runs (8 atoms, 7 bands): from 9 s (60 irreducible k-points) to 16 s (864 irreducible k-points) on 4 vCPUs (AMD EPYC), summing to 47 s.", "Together these used 19 vCPU-minutes."]}}